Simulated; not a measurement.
{"formula": "La5Sn3O", "space_group": "P6_3/mcm", "property": "Bader charges", "method": {"name": "r²SCAN, with Bader's analysis of the density", "program": "our DFT code", "known_error": "In our tests on over 100 crystals, our DFT code's and VASP's mean charges of an element differed by 0.01 e in the median, and by about 0.3 e at most, in perchlorates, where our DFT code's match a calculation with all the electrons."}, "notes": ["Sites are numbered by element in the order of the structure's list, and are given only where an element's atoms differ by 0.05 e or more.", "A Bader charge is not an oxidation state: in a salt it's usually smaller, and in an alloy it also counts how the atoms share the space.", "Our own script averages the atoms' charges, and gives any maximum of the density on a bond between two like atoms of a non-metal or metalloid to those atoms.", "Electrons between the atoms, as in an electride, count as an atom's unless the density has a maximum there.", "The values leave out spin–orbit coupling."], "caution": "The crystal's structure or ground state is in some doubt; see the notes after the results.", "structure": {"cell": {"a": 9.457, "c": 6.806}, "sites": [["La", "4d", "1/3", "2/3", 0], ["La", "6g", 0.2219, 0, 0.25], ["Sn", "6g", 0.6017, 0, 0.25], ["O", "2b", 0, 0, 0]], "relaxed_in": "r²SCAN", "starting_structure": "a guess, made by putting other elements into a known structure and scaling its cell"}, "values": {"mean_charges_e": {"La": 1.37, "Sn": -1.81, "O": -1.44}, "charges_of_unlike_sites_e": {"La1": 1.21, "La2": 1.48}, "mean_basin_volumes_Å3": {"La": 24.9, "Sn": 41.4, "O": 15.1}}, "ground_state": {"method": "r²SCAN", "program": "our DFT code", "energy_above_hull_meV_per_atom": 42, "magnetic_order": "none"}, "notes_on_the_results": {"notes": ["The remaining notes are on the crystal's structure and ground state.", "The crystal lies 42 meV per atom above another structure of this formula, one built by analogy with a form of Ce₅Pb₃O, in space group I4/mcm."]}, "run_times": {"this_property": ["Our DFT code, r²SCAN single point with Bader charges (18 atoms, 216 k-points): 23 s on 16 vCPUs (AMD EPYC)."]}}